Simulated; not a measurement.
{"property": "local vibrational modes of a defect", "host": "zinc-blende GaAs", "formula": "GaAs", "defect": "S on a site of As paired with Si on a site of As", "symbol": "S_As–Si_As", "charge": "0", "space_group_of_the_host": "F-43m", "series": ["Local modes of Si on a site of As paired with another defect, in zinc-blende GaAs", "Local modes of S_As–Si_As in zinc-blende GaAs, by charge", "Local modes of S_As–Si_As(0) across hosts"], "method": "Every value is calculated by DFT, and not measured, in the plane-wave PAW program VASP 6.6.1, and is in the meta-GGA r²SCAN unless it's under another method's name. The cell has 64 sites, on the lattice of r²SCAN in our DFT code, with a shifted 2×2×2 k-mesh, a cutoff of 500 eV and the PAW files As_GW, Ga_d_GW, S_GW and Si. Each run began with a rough one in PBEsol. The form and spin that it starts from were the lowest at this charge in HSE06, in a search of many sites, shapes and spins in our DFT code, on an earlier build, in which this charge is stable for some Fermi levels. That leaves out states whose carrier spreads into the host's bands. Such a search misses a lower form in about 4% of cases. r²SCAN relaxed that start, and moved each light atom (Si#1 and S#2) by ±0.02 Å along three axes. The other force constants began as the perfect supercell's in r²SCAN, with guessed springs for new bonds. Those that a local mode needs were then calculated, by further moves along it, until at least 95% of it lay along calculated moves. That analysis is by our own code. To compare methods, r²SCAN, the screened hybrid HSE06 and the GGAs PBEsol and RPBE were each set to relax the defect in a cell of 64 sites with one k-point, and to move it there along the highest of those modes, up to three (only the highest of a degenerate set), allowing for a small change in their shape. All keep that one lattice. Each method's own would change its values. There is no dispersion term, spin–orbit coupling, temperature or zero-point expansion of the lattice.", "lab_check": "For modes of heavier atoms, r²SCAN passed a check against 45 measured lines in semiconductors, with none in an oxide. It found no mode for one. Its harmonic values of the rest were 2.0% off on average and 9% at worst, and its changes between defects in one host were 8% off, with the right sign in 269 of the 270 that were over 3%. HSE06 was about 2% off, and PBEsol and RPBE 3 to 4% too low. Over both H and heavier atoms, 45 isotope shifts were 4.6% off. Most of the measured lines were read in abstracts, reviews and tables, and no mode in a gap of the host's bands was among them.", "known_error": "No larger cell was tried in this host. In silicon, a cell of this size with this k-mesh mostly gave wavenumbers up to 3% lower than one of 216 sites, and another structure for H beside Pt or Ag. Harder PAW files at 950 eV changed 115 defects' modes by 0.5% on average and 7% at most. Moving every atom changed three defects' by at most 0.2%. A mode near a band's edge can count as local in one cell and not in another, and one can be missed if it's weakly localised, above all in a gap, or if it lies mostly on a displaced neighbour. Under 1,000 cm⁻¹ HSE06's values, which come from its forces, are now and then rough. ", "definitions": "A local mode here lies outside the perfect crystal's phonon bands (over 1% above their top, or in a gap and 2.5% clear of them), and has at least 30% of its kinetic energy on the light atoms and their neighbours. The defect's other atoms may have modes of their own, which are given apart, and only where they were calculated and lie over 2% above the bands. The point group is that of the atoms within about 3 Å of the defect, to 0.05 Å. Modes that it makes degenerate are given as one, at their mean, since the cell's shape and its k-points can split them, and can lower the point group too. Wavenumbers are harmonic unless they're called anharmonic, and are for each element's commonest isotope. Whether a mode shows in infrared absorption or Raman scattering isn't calculated. A light atom's force constants and own wavenumbers are with every other atom held, along its three principal axes, and aren't lines of a spectrum. Its quartiles are those of the wavenumbers among which its kinetic energy along that axis is shared once all atoms move. Inside the host's bands these are rough, since they rest mostly on the perfect crystal's force constants, and are no sharp lines. A small v is a vacancy.", "structure_in_r²SCAN": {"shape": "One Si lies on a 4-fold site of As, with 4 Ga at 2.37 to 2.39 Å. One S lies on a 4-fold site of As, with 4 Ga at 2.46 to 2.54 Å. Those two atoms are 4.02 Å apart.", "point_group": "Cs", "atoms_Å": {"Si#1": "0.000 0.000 0.000", "S#2": "-2.842 -2.843 -0.022", "Ga#3": "-1.366 1.388 1.345", "Ga#4": "1.389 -1.365 1.345", "Ga#5": "-1.344 -1.343 -1.416", "Ga#6": "1.364 1.363 -1.406", "Ga#7": "-4.261 -4.262 -1.450", "Ga#8": "-1.394 -4.258 1.411", "Ga#9": "-4.258 -1.394 1.411"}, "largest_force_left_eV/Å": 0.008}, "electrons_in_r²SCAN": {"net_spin_μB": 0, "least_gap_within_one_spin_at_the_k_point_eV": 1.57, "energies_of_other_net_spins_above_it_unrelaxed_with_64_sites_and_one_k_point_eV": {"2 μB": 1.56}}, "top_of_the_host's_phonon_bands_in_r²SCAN": "285 cm⁻¹, from the force constants of a perfect cell of 216 sites. Those lack the long-range field of the longest longitudinal optical waves, which may lie higher, or in a gap. Without that field a gap among the optical bands can also close, and a mode in it then isn't listed.", "local_modes": [{"r²SCAN_wavenumber_cm⁻¹": 400, "degeneracy": 1, "lies": "40% above the host's phonon bands", "shares_of_its_kinetic_energy": {"Si#1": 0.79, "Ga#4": 0.1, "Ga#3": 0.1}, "moves_for_a_longest_of_1": {"Si#1": "-0.71 0.70 -0.01", "Ga#3": "0.13 -0.14 -0.12", "Ga#4": "0.14 -0.13 0.12"}, "changes_of_bonds_with_those_moves": {"Si#1–Ga#3": -1.04, "Si#1–Ga#4": 1.06}, "direction_of_Si#1's_move": "1° from a ⟨110⟩ direction", "isotopes_in_r²SCAN": [{"change": "³⁰Si in place of ²⁸Si at Si#1", "wavenumber_cm⁻¹": 389, "shift_cm⁻¹": -10.7}], "by_method_with_64_sites_and_one_k_point_cm⁻¹": {"r²SCAN": 393, "HSE06": 395, "PBEsol": 380, "RPBE": 393, "r²SCAN with harder PAW files at 950 eV": 390}, "methods'_range_as_%_of_their_mean": 3.7}, {"r²SCAN_wavenumber_cm⁻¹": 399, "degeneracy": 1, "lies": "40% above the host's phonon bands", "shares_of_its_kinetic_energy": {"Si#1": 0.79, "Ga#5": 0.1, "Ga#3": 0.04, "Ga#4": 0.04}, "moves_for_a_longest_of_1": {"Si#1": "0.21 0.22 0.95", "Ga#3": "0.08 -0.09 -0.09", "Ga#4": "-0.09 0.08 -0.09", "Ga#5": "-0.12 -0.12 -0.16", "Ga#6": "0.04 0.04 -0.06"}, "changes_of_bonds_with_those_moves": {"Si#1–Ga#3": -0.7, "Si#1–Ga#4": -0.68, "Si#1–Ga#5": 1.04, "Si#1–Ga#6": 0.4}, "direction_of_Si#1's_move": "18° from a ⟨100⟩ direction", "isotopes_in_r²SCAN": [{"change": "³⁰Si in place of ²⁸Si at Si#1", "wavenumber_cm⁻¹": 389, "shift_cm⁻¹": -10.6}], "by_method_with_64_sites_and_one_k_point_cm⁻¹": {"r²SCAN": 407, "HSE06": 409, "PBEsol": 395, "RPBE": 407, "r²SCAN with harder PAW files at 950 eV": 406}, "methods'_range_as_%_of_their_mean": 3.4}, {"r²SCAN_wavenumber_cm⁻¹": 381, "degeneracy": 1, "lies": "34% above the host's phonon bands", "motion": "It mainly stretches Ga#6–Si#1.", "shares_of_its_kinetic_energy": {"Si#1": 0.78, "Ga#6": 0.14, "Ga#5": 0.06}, "moves_for_a_longest_of_1": {"Si#1": "-0.67 -0.67 0.31", "S#2": "0.04 0.04 0.01", "Ga#3": "0.04 -0.02 -0.03", "Ga#4": "-0.02 0.04 -0.03", "Ga#5": "0.10 0.10 0.10", "Ga#6": "0.15 0.15 -0.16"}, "changes_of_bonds_with_those_moves": {"Si#1–Ga#3": -0.22, "Si#1–Ga#4": -0.22, "Si#1–Ga#5": -0.75, "Si#1–Ga#6": 1.22}, "direction_of_Si#1's_move": "17° from a ⟨111⟩ direction", "isotopes_in_r²SCAN": [{"change": "³⁰Si in place of ²⁸Si at Si#1", "wavenumber_cm⁻¹": 371, "shift_cm⁻¹": -10.0}], "by_method_with_64_sites_and_one_k_point_cm⁻¹": {"r²SCAN": 384, "HSE06": 389, "PBEsol": 374, "RPBE": 385, "r²SCAN with harder PAW files at 950 eV": 381}, "methods'_range_as_%_of_their_mean": 4.0}], "light_atoms_in_r²SCAN": [{"atom": "Si#1", "neighbours_Å": {"Ga#3": 2.367, "Ga#4": 2.367, "Ga#5": 2.37, "Ga#6": 2.386}, "principal_axes": [{"axis": "0.71 -0.71 0.00", "force_constant_eV/Å²": 13.4, "own_wavenumber_cm⁻¹": 361, "quartiles_cm⁻¹": [400, 400, 400]}, {"axis": "0.20 0.19 0.96", "force_constant_eV/Å²": 13.4, "own_wavenumber_cm⁻¹": 360, "quartiles_cm⁻¹": [400, 400, 400]}, {"axis": "0.68 0.68 -0.28", "force_constant_eV/Å²": 12.1, "own_wavenumber_cm⁻¹": 343, "quartiles_cm⁻¹": [380, 380, 380]}]}, {"atom": "S#2", "neighbours_Å": {"Ga#7": 2.462, "Ga#8": 2.481, "Ga#9": 2.482, "Ga#5": 2.537}, "principal_axes": [{"axis": "0.55 0.54 0.63", "force_constant_eV/Å²": 7.02, "own_wavenumber_cm⁻¹": 244, "quartiles_cm⁻¹": [230, 250, 260]}, {"axis": "0.70 -0.72 0.00", "force_constant_eV/Å²": 6.6, "own_wavenumber_cm⁻¹": 237, "quartiles_cm⁻¹": [230, 240, 260]}, {"axis": "-0.45 -0.44 0.77", "force_constant_eV/Å²": 5.92, "own_wavenumber_cm⁻¹": 224, "quartiles_cm⁻¹": [220, 220, 240]}]}], "bonds_by_method_with_64_sites_and_one_k_point_Å": {"mean from Si#1 to Ga#3, Ga#4, Ga#5 and Ga#6": {"r²SCAN": 2.372, "HSE06": 2.375, "PBEsol": 2.373, "RPBE": 2.367, "r²SCAN with harder PAW files at 950 eV": 2.374}, "mean from S#2 to Ga#7, Ga#8, Ga#9 and Ga#5": {"r²SCAN": 2.491, "HSE06": 2.489, "PBEsol": 2.482, "RPBE": 2.482, "r²SCAN with harder PAW files at 950 eV": 2.493}}, "host_crystal": {"primitive_cell_Å": ["2.8340 -2.8341 0.0000", "-2.8340 0.0000 -2.8340", "2.8340 2.8341 0.0000"], "supercell_matrices": {"64 sites": [[2, 4, 2], [2, 0, 2], [2, 0, -2]]}}, "run_times": ["r²SCAN relaxation, force constants and local modes, in VASP, in the small cell, on a 2×2×2 k-mesh (64 atoms): 3,533 s on 32 vCPUs (AMD EPYC).", "r²SCAN relaxation and displacements, in VASP, in the small cell (64 atoms): 1,006 s on 16 vCPUs (AMD EPYC).", "HSE06 relaxation and displacements, in VASP, in the small cell (64 atoms): 2,389 s on 32 vCPUs (AMD EPYC).", "PBEsol relaxation and displacements, in VASP, in the small cell (64 atoms): 373 s on 16 vCPUs (AMD EPYC).", "RPBE relaxation and displacements, in VASP, in the small cell (64 atoms): 460 s on 16 vCPUs (Intel Xeon).", "r²SCAN relaxation and displacements, in VASP, in the small cell, with harder PAW files at 950 eV (64 atoms): 6,620 s on 16 vCPUs (AMD EPYC).", "r²SCAN single point at another spin, in VASP, in the small cell (64 atoms): 158 s on 32 vCPUs (Intel Xeon)."]}